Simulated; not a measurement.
{"series": "A film of a tetragonal (P4₂/nmc) fluorite-type crystal (100), 8 cation planes thick, at the polar bulk's lattice, between Ti-ended TiN(111) electrodes", "what_changes": "the film", "about": "These values are gathered from the members' own records, and the series may have further members that aren't given here. A pair of members is compared in the methods that have both. The methods disagree on it if two put it in opposite orders, each by more than any stated margin, and it's otherwise too close to tell if one is within that margin. Signs are counted likewise. A percentage is null where the mean size is within the margin. Agreement between methods doesn't show that they're right.", "quantities": [{"quantity": "the mean of the two faces' electron barriers, with HSE06's band edges, in eV", "methods_and_checks": ["Each is a shorted, periodic stack at 0 K, relaxed in r²SCAN+rVV10 in VASP from one domain, with interfaces that the learned potential PET-MAD proposed. The other methods are single points on that structure. The electrodes are strained onto the film, by amounts and in cells that can differ between members. An alloy is one ordered arrangement. A stack with an electrode of pure Fe, Co or Ni has collinear spin, and any other has no spin, even if it's magnetic. A barrier is the distance from the Fermi level to the film's band edge, extrapolated to its outermost cations along the straight line of the electrostatic potential at its middle's atoms, whose slope is the field. In a polar (001) fluorite that line is fitted with a tail from each face, which falls to 31% a plane, so its field is the one that the middle would have without the faces' distortions. The values with HSE06's edges are r²SCAN+rVV10's, moved by HSE06's shift of the edge in the film's bulk, so for one bulk their changes are r²SCAN+rVV10's own. These ideal interfaces miss our marks against measured ones, which are rough, oxidised and full of defects. Our 52 barriers with HSE06's edges are a mean of 0.6 eV (28%) off, counting three that we couldn't calculate as wholly wrong, and their changes between electrodes 0.47 eV (94%), with 71% of signs right. In GaN the Fermi level always came out too near the valence band, by up to 1.2 eV. In our own tests, HSE06 in the whole stack differed from its edges alone by a mean of 0.15 eV, and by up to 0.7 (25%). An electrode twice as thick moved two stacks' barriers by up to 0.07 eV (3%), and Quantum ESPRESSO matched VASP's PBEsol barriers to a mean of 0.01 eV (under 1%). Faces of nearly the same energy can have very different barriers, and the search can miss a lower one. Between HfO₂, Hf₀.₅Zr₀.₅O₂ and ZrO₂ on one electrode, beyond the usual shift between those films, 30% of the barriers differed by over 0.25 eV (14% of their mean), and the worst by 2.5 eV, which can reverse the change on switching. So such a difference may come from the face that was found, and not from the film or electrode."], "members": [{"member": "HfO₂", "note": "Its cell has 79 Å², with an electrode strained by up to 1%.", "HSE06's edges on r²SCAN+rVV10's line-up": 1.2}, {"member": "Hf₀.₅Zr₀.₅O₂", "note": "Its cell has 79 Å², with an electrode strained by up to 1%.", "HSE06's edges on r²SCAN+rVV10's line-up": 1.05}, {"member": "ZrO₂", "note": "Its cell has 80 Å², with an electrode strained by up to 2%. It has doubts on spin, carriers that may spill into the film in r²SCAN+rVV10 and a barrier that electrons in the film probably pin.", "HSE06's edges on r²SCAN+rVV10's line-up": 0.72}]}, {"quantity": "the mean of the two faces' electron barriers, in eV", "methods_and_checks": ["Each is a shorted, periodic stack at 0 K, relaxed in r²SCAN+rVV10 in VASP from one domain, with interfaces that the learned potential PET-MAD proposed. The other methods are single points on that structure. The electrodes are strained onto the film, by amounts and in cells that can differ between members. An alloy is one ordered arrangement. A stack with an electrode of pure Fe, Co or Ni has collinear spin, and any other has no spin, even if it's magnetic. A barrier is the distance from the Fermi level to the film's band edge, extrapolated to its outermost cations along the straight line of the electrostatic potential at its middle's atoms, whose slope is the field. In a polar (001) fluorite that line is fitted with a tail from each face, which falls to 31% a plane, so its field is the one that the middle would have without the faces' distortions. These ideal interfaces miss our marks against measured ones, which are rough, oxidised and full of defects. Our 52 barriers with HSE06's edges are a mean of 0.6 eV (28%) off, counting three that we couldn't calculate as wholly wrong, and their changes between electrodes 0.47 eV (94%), with 71% of signs right. In GaN the Fermi level always came out too near the valence band, by up to 1.2 eV. In our own tests, HSE06 in the whole stack differed from its edges alone by a mean of 0.15 eV, and by up to 0.7 (25%). An electrode twice as thick moved two stacks' barriers by up to 0.07 eV (3%), and Quantum ESPRESSO matched VASP's PBEsol barriers to a mean of 0.01 eV (under 1%). Faces of nearly the same energy can have very different barriers, and the search can miss a lower one. Between HfO₂, Hf₀.₅Zr₀.₅O₂ and ZrO₂ on one electrode, beyond the usual shift between those films, 30% of the barriers differed by over 0.25 eV (14% of their mean), and the worst by 2.5 eV, which can reverse the change on switching. So such a difference may come from the face that was found, and not from the film or electrode."], "members": [{"member": "HfO₂", "note": "Its cell has 79 Å², with an electrode strained by up to 1%.", "r²SCAN+rVV10": 0.82, "PBEsol": 0.63, "LDA": 0.6, "RPBE": 0.78, "TASK": 1.1}, {"member": "Hf₀.₅Zr₀.₅O₂", "note": "Its cell has 79 Å², with an electrode strained by up to 1%.", "r²SCAN+rVV10": 0.61, "PBEsol": 0.47, "LDA": 0.44, "RPBE": 0.49, "TASK": 0.75}, {"member": "ZrO₂", "note": "Its cell has 80 Å², with an electrode strained by up to 2%. It has doubts on spin, carriers that may spill into the film in r²SCAN+rVV10 and a barrier that electrons in the film probably pin.", "r²SCAN+rVV10": 0.29, "PBEsol": 0.19, "LDA": 0.17, "RPBE": 0.2, "TASK": 0.37}], "agreement": {"margin": 0.05, "all methods": {"on_each_member's_sign": {"agree": 3, "disagree": 0}, "on_each_pair's_order": {"agree": 3, "disagree": 0}}, "PBEsol against r²SCAN+rVV10": {"on_each_member's_sign": {"agree": 3, "disagree": 0}, "on_each_pair's_order": {"agree": 3, "disagree": 0}, "mean_difference": -0.143, "mean_absolute_difference_as_percent_of_the_mean_size": 25.0, "mean_absolute_difference_in_changes_between_members_as_percent_of_their_mean_size": 17.0}, "LDA against r²SCAN+rVV10": {"on_each_member's_sign": {"agree": 3, "disagree": 0}, "on_each_pair's_order": {"agree": 3, "disagree": 0}, "mean_difference": -0.17, "mean_absolute_difference_as_percent_of_the_mean_size": 29.7, "mean_absolute_difference_in_changes_between_members_as_percent_of_their_mean_size": 18.9}, "RPBE against r²SCAN+rVV10": {"on_each_member's_sign": {"agree": 3, "disagree": 0}, "on_each_pair's_order": {"agree": 3, "disagree": 0}, "mean_difference": -0.0833, "mean_absolute_difference_as_percent_of_the_mean_size": 14.5, "mean_absolute_difference_in_changes_between_members_as_percent_of_their_mean_size": 15.1}, "TASK against r²SCAN+rVV10": {"on_each_member's_sign": {"agree": 3, "disagree": 0}, "on_each_pair's_order": {"agree": 3, "disagree": 0}, "mean_difference": 0.167, "mean_absolute_difference_as_percent_of_the_mean_size": 29.1, "mean_absolute_difference_in_changes_between_members_as_percent_of_their_mean_size": 37.7}}}, {"quantity": "the energy over the polar capacitor's, in meV per formula unit", "methods_and_checks": ["Each is a shorted, periodic stack at 0 K, relaxed in r²SCAN+rVV10 in VASP from one domain, with interfaces that the learned potential PET-MAD proposed. The other methods are single points on that structure. The electrodes are strained onto the film, by amounts and in cells that can differ between members. An alloy is one ordered arrangement. A stack with an electrode of pure Fe, Co or Ni has collinear spin, and any other has no spin, even if it's magnetic. These energies have no measured values to be checked against. Faces of nearly the same energy can have very different barriers, and the search can miss a lower one. Between HfO₂, Hf₀.₅Zr₀.₅O₂ and ZrO₂ on one electrode, beyond the usual shift between those films, 30% of the barriers differed by over 0.25 eV (14% of their mean), and the worst by 2.5 eV, which can reverse the change on switching. So such a difference may come from the face that was found, and not from the film or electrode."], "members": [{"member": "HfO₂", "note": "Its cell has 79 Å², with an electrode strained by up to 1%.", "r²SCAN+rVV10": 48.38, "PBEsol": 39.57, "LDA": 30.9, "RPBE": 54.64}, {"member": "Hf₀.₅Zr₀.₅O₂", "note": "Its cell has 79 Å², with an electrode strained by up to 1%.", "r²SCAN+rVV10": 30.3, "PBEsol": 32.71, "LDA": 32.56, "RPBE": 32.66}, {"member": "ZrO₂", "note": "Its cell has 80 Å², with an electrode strained by up to 2%. It has doubts on spin, carriers that may spill into the film in r²SCAN+rVV10 and a barrier that electrons in the film probably pin.", "r²SCAN+rVV10": -2.45, "PBEsol": 4.35, "LDA": 2.81, "RPBE": 8.13}], "agreement": {"margin": 3.0, "all methods": {"on_each_member's_sign": {"agree": 2, "disagree": 0, "too_close_to_tell": 1}, "on_each_pair's_order": {"agree": 2, "disagree": 0, "too_close_to_tell": 1}}, "PBEsol against r²SCAN+rVV10": {"on_each_member's_sign": {"agree": 2, "disagree": 0, "too_close_to_tell": 1}, "on_each_pair's_order": {"agree": 3, "disagree": 0}, "mean_difference": 0.133, "mean_absolute_difference_as_percent_of_the_mean_size": 22.2, "mean_absolute_difference_in_changes_between_members_as_percent_of_their_mean_size": 30.7}, "LDA against r²SCAN+rVV10": {"on_each_member's_sign": {"agree": 2, "disagree": 0, "too_close_to_tell": 1}, "on_each_pair's_order": {"agree": 2, "disagree": 0, "too_close_to_tell": 1}, "mean_difference": -3.32, "mean_absolute_difference_as_percent_of_the_mean_size": 30.8, "mean_absolute_difference_in_changes_between_members_as_percent_of_their_mean_size": 44.7}, "RPBE against r²SCAN+rVV10": {"on_each_member's_sign": {"agree": 2, "disagree": 0, "too_close_to_tell": 1}, "on_each_pair's_order": {"agree": 3, "disagree": 0}, "mean_difference": 6.4, "mean_absolute_difference_as_percent_of_the_mean_size": 23.7, "mean_absolute_difference_in_changes_between_members_as_percent_of_their_mean_size": 16.2}}}]}